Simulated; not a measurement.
{"property": "ideal tensile strength", "host": "ZrO2", "host_structure": "polar orthorhombic", "load": "tension along [0 1 0]", "series": ["Ideal strengths of polar orthorhombic ZrO2", "The ideal strength of polar orthorhombic crystals in tension along [0 1 0]"], "definition": "The crystal is stretched along [0 1 0], which is z, with its atoms and the other five stresses relaxed. The x axis is along [1 0 0]. The ideal strength is the first peak of the true stress against the engineering strain, along a path that keeps the cell's periodicity and the symmetry that the load leaves. It is an upper bound for a crystal with no defects, and real ones usually fail far below it.", "method": "r²SCAN, PBEsol and RPBE each relaxed the crystal and followed its own path, in VASP 6.6.1 (a patched build), in a cell of 12 atoms with 128 k-points and Gaussian smearing of 0.07 eV. All values are from plane waves to 600 eV and the PAW datasets Zr_sv_GW and O_GW_new. Stresses were corrected for the basis's Pulay stress. An optimiser of ours relaxed whatever the load's symmetry leaves free, until what was left should change the stress by about 1% or 0.02 GPa, though a point, even the peak, can be some 6% high where the crystal is about to give way. The highest point was then nudged, within that symmetry, and relaxed again more tightly. A fall of under 2% or 0.03 GPa isn't counted as a peak. The peak is the highest calculated point, so its strain can be off by half a step, and its stress can be about 2% low. HSE06 is a single point at r²SCAN's peak, on 27 k-points. Its stress is the slope of its energy along that path, with r²SCAN's change to the finer mesh added, so it only estimates its own peak. The runs had no spin. r²SCAN's path was tested near its highest stress, and further back if it was unstable there. The test took the phonons by finite displacements (Phonopy), at the 2 wavevectors of a supercell of 24 atoms with 27 k-points, and long waves in every direction from the elastic constants under that stress. It misses instabilities at other wavevectors, and any that has healed by that strain. Wavevectors are in the conventional cell's reciprocal vectors. Gaps are those on the k-mesh. There is no spin–orbit coupling, zero-point motion or temperature.", "known_errors": "On the cases calculated so far, the main method missed its check against published measurements, most of them taken from abstracts or at second hand: the limit in tension should be at least the strength of the best whiskers, nanowires and sheets, and was 2.4 times that at the median of 31 axes. But it was over 10% below in 5, mostly fcc metals along [1 1 0], whose measurements are themselves doubtful. Over all, the order was right in 84% of the pairs whose measurements differ by over 30%. In a sample of cases, a finer k-mesh with less smearing moved most peaks by under 1%, but several metals' by up to 7%. Where a curve pauses, the mesh can also decide whether that pause counts as the first peak, and so change the value severalfold. Single points in a second code, our DFT code, on the same structures gave most peak stresses within 2%, and all over 1 GPa within 6%. Where PBEsol's peak was estimated in the same way as HSE06's, as a test, it missed that functional's own by 1% at the median, but by over 10% in a few cases.", "peak_stress_GPa": {"r2SCAN": 37.6, "PBEsol": 36.7, "RPBE": 28.6, "HSE06": 37.2}, "agreement": "The methods span 9 GPa, or 26% of their mean size.", "strain_at_the_peak_percent": {"r2SCAN": 15.0, "PBEsol": 15.0, "RPBE": 10.6}, "how_the_path_ends": {"r2SCAN and PBEsol": "The stress passes through a smooth peak.", "RPBE": "The stress falls steeply or the crystal gives way between the peak and a strain of 10.9%."}, "earlier_instability": "In r²SCAN no tested phonon or long wave is clearly unstable at a strain of 12.5%, where the stress is 96% of its highest.", "peak_stress_over_modulus_under_this_load_r2SCAN": 0.12, "unstrained_crystal": {"space_group": "Pca2_1 (29)", "conventional_cell_to_which_the_indices_refer": {"r2SCAN": {"a_ang": 5.286, "b_ang": 5.073, "c_ang": 5.098}, "PBEsol": {"a_ang": 5.258, "b_ang": 5.052, "c_ang": 5.072}, "RPBE": {"a_ang": 5.388, "b_ang": 5.129, "c_ang": 5.166}}, "modulus_under_this_load_from_the_elastic_constants_r2SCAN_GPa": 314, "the_same_from_a_parabola_through_the_path's_first_three_points_r2SCAN_GPa": 312, "structure_r2SCAN": {"cell_ang": [[5.286, 0.0, 0.0], [0.0, 0.0, 5.073], [0.0, -5.098, 0.0]], "atoms_ang": ["Zr 0.162 -1.270 1.352", "Zr 5.124 -3.819 3.721", "Zr 2.805 -1.270 3.721", "Zr 2.481 -3.819 1.352", "O 1.934 -0.549 0.344", "O 3.352 -3.098 4.728", "O 4.577 -0.549 4.728", "O 0.709 -3.098 0.344", "O 1.214 -0.001 2.721", "O 4.072 -2.551 2.352", "O 3.857 -0.001 2.352", "O 1.429 -2.551 2.721"]}}, "path_r2SCAN": {"columns": ["strain_percent", "stress_GPa", "energy_meV_per_atom", "volume_change_percent", "strain_along_x_percent", "strain_along_y_percent", "the_Zr–O_bond_that_stretches_most_ang", "gap_eV"], "rows": ["0.0 | 0.01 | 0.0 | 0.0 | 0.0 | 0.0 | 2.038 | 4.39", "1.0 | 3.18 | 1.1 | 0.4 | -0.3 | -0.2 | 2.047 | 4.38", "2.5 | 8.09 | 7.1 | 1.1 | -0.7 | -0.6 | 2.06 | 4.31", "5.0 | 16.4 | 28.3 | 2.3 | -1.4 | -1.2 | 2.086 | 4.16", "7.5 | 24.4 | 63.3 | 3.4 | -2.1 | -1.8 | 2.121 | 4.01", "10.0 | 31.5 | 110.7 | 4.4 | -2.7 | -2.4 | 2.168 | 3.83", "12.5 | 36.2 | 167.6 | 5.1 | -3.6 | -3.0 | 2.248 | 3.71", "13.8 | 37.4 | 198.2 | 5.7 | -4.1 | -3.1 | 2.306 | 3.7", "15.0 | 37.6 | 229.1 | 6.3 | -4.5 | -3.1 | 2.372 | 3.72", "16.2 | 36.2 | 259.4 | 7.5 | -4.8 | -2.9 | 2.458 | 3.79", "17.5 | 33.1 | 288.0 | 9.2 | -4.9 | -2.3 | 2.568 | 3.84"]}, "tests_of_stability_r2SCAN": {"columns": ["strain_percent", "lowest_phonon", "stiffness_of_the_softest_long_wave_GPa"], "rows": ["12.5 | 1.08 THz at Γ | 8.3"]}, "path_PBEsol_strain_percent_and_stress_GPa": "0.0 0.01; 1.0 3.01; 2.5 7.69; 5.0 15.6; 7.5 23.3; 10.0 30.0; 12.5 35.1; 15.0 36.7; 15.7 36.5; 16.2 36.2", "path_RPBE_strain_percent_and_stress_GPa": "0.0 0.0; 1.0 2.91; 2.5 7.36; 5.0 14.7; 7.5 21.8; 8.8 24.9; 10.0 27.8; 10.6 28.6", "at_the_highest_stress_r2SCAN": {"space_group": "Pca2_1 (29)", "stresses_xx_yy_zz_yz_xz_xy_GPa_tension_positive": [-0.05, -0.1, 37.6, 0.0, 0.0, 0.0], "bonds_in_the_cell_with_their_lengths_unstrained_and_here_ang": ["4 Zr–O: 2.04 to 2.37", "4 Zr–O: 2.13 to 2.21", "4 Zr–O: 2.14 to 2.21", "4 Zr–O: 2.27 to 2.25", "4 Zr–O: 2.26 to 2.24", "8 Zr–O: 2.16 to 2.12", "4 O–O: 2.56 to 2.47"], "structure": {"cell_ang": [[5.045, 0.0, 0.0], [0.0, 0.0, 5.834], [0.0, -4.938, 0.0]], "atoms_ang": ["Zr 0.180 -1.222 1.580", "Zr 4.866 -3.691 4.253", "Zr 2.702 -1.222 4.253", "Zr 2.343 -3.691 1.580", "O 1.917 -0.559 0.557", "O 3.128 -3.028 5.276", "O 4.440 -0.559 5.276", "O 0.605 -3.028 0.557", "O 1.231 0.018 3.080", "O 3.814 -2.451 2.754", "O 3.754 0.018 2.754", "O 1.292 -2.451 3.080"]}}, "gaps_there_on_HSE06's_mesh_eV": {"HSE06": 4.78, "r2SCAN": 3.72}, "run_times": ["r²SCAN relaxation of the crystal, in VASP (12 atoms): 306 s on 32 vCPUs (AMD EPYC).", "r²SCAN relaxations along the path, in VASP (12 atoms): 1,261 s on 32 vCPUs (Intel Xeon).", "HSE06 single point at the peak, in VASP (12 atoms): 639 s on 32 vCPUs (Intel Xeon).", "r²SCAN single point at the peak, in VASP (12 atoms): 27 s on 32 vCPUs (Intel Xeon).", "r²SCAN phonons and stiffness of the unstrained crystal, in VASP (24 atoms): 2,565 s on 32 vCPUs (AMD EPYC).", "r²SCAN phonons and stiffness of the strained crystal, in VASP (24 atoms): 2,300 s on 32 vCPUs (Intel Xeon).", "PBEsol relaxation of the crystal, in VASP (12 atoms): 161 s on 32 vCPUs (AMD EPYC).", "PBEsol relaxations along the path, in VASP (12 atoms): 629 s on 32 vCPUs (AMD EPYC).", "RPBE relaxation of the crystal, in VASP (12 atoms): 221 s on 32 vCPUs (AMD EPYC).", "RPBE relaxations along the path, in VASP, 3 runs (12 atoms): 1,022 to 1,244 s each on 32 vCPUs (AMD EPYC, Intel Xeon)."]}